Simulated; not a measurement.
{"material": "F-43m HoAuSn(100) on Fm-3m PbS(100)", "family": "junctions of semiconductors and insulators", "design": {"substrate": "PbS", "film": "HoAuSn", "fit": 1}, "method": "One abrupt interface between two stoichiometric slabs in vacuum, at 0 K, with the film strained to the substrate. Indices are on the axes of each space group's standard setting. Each crystal was relaxed beforehand in r²SCAN+rVV10 in VASP. The learned potential PET-MAD ranked its faces and endings, and with D3 chose the arrangement, and but for magnetic metals and some other magnets set the film's thinning and inner displacements and each slab's far face, which DFT holds as they are. r²SCAN+rVV10 in our DFT code (PAW, 480 eV, dipole correction) relaxed up to 6 Å on each side of the interface, and the same atoms of each slab alone, for up to three pairs of endings. The values are those of the pair with the highest work of separation less the cost of its two cuts, which is the potential's less what the bare slabs gain in DFT. Band edges are those of the unstrained bulk crystals in HSE06, plus any spin–orbit shift, lined up by the atoms' potentials in each slab's middle, and followed to the interface along any field there. The spin–orbit shifts of PbS and HoAuSn are HSE06's own, on that build. They're how far the whole zone's edges move, against the mean potential, when the coupling is turned on.", "check_against_measurements": {"summary": "The valence offsets were compared with published measurements on 103 pairs, whatever face was measured, and the conduction offsets on 40, many of them derived from measured gaps. They were 0.91 and 0.93 eV off (root mean square). Half of the valence offsets were within 0.38 eV, but 19 missed by over 1 eV, and the worst by 3.9 eV. Sorted afterwards, those with a face that is said to be made neutral by a partly filled plane, or with a warning of a field, did no better than predicting no change, and those with a gap of over 6 eV were about 1.2 eV off. The work and the dipole are unchecked. About a fifth of the library was added after this comparison: most of its magnets, ordered alloys and semimetals, every crystal of over 24 atoms, and those with Pr, Nd or a noble gas.", "properties": {"valence offset": {"bar": "missed, with a mean error in a change of 0.92 eV, against a bar of 0.35 and 1.76 for predicting no change", "least_change_taken_as_resolved": "0.95 eV"}, "conduction offset": {"bar": "missed, with a mean error in a change of 0.70 eV, against a bar of 0.35 and 1.42 for predicting no change", "least_change_taken_as_resolved": "0.95 eV"}}}, "known_limit": "Where our DFT code holds a lanthanide's 4f shell in the core, it uses pslibrary's PAW files with an added f projector. That projector was set by agreement with VASP, so a repeat in VASP isn't wholly independent. Our DFT code often warns that a k-mesh, which is shifted off Γ, lacks the crystal's symmetry. For 107 bulk crystals with that warning, the HSE06 gaps were within 0.1 eV of VASP's. Its effect on the slabs is untested.", "warnings": ["The 4f electrons of Ho are held in the core, as for a trivalent atom, by pslibrary's PAW files with an added f projector that was set by agreement with VASP.", "Nothing tests how far the two crystals would react in time, or whether this interface could be grown. Other faces, endings or oxygen contents can give very different values."], "caution": "Some of these results are doubtful; see the notes after them.", "substrate": {"formula": "PbS", "space_group": "Fm-3m", "lattice_lengths_A": [5.944, 5.944, 5.944], "face": "(100)", "cells_in_the_ending": 1, "outer_planes_before_relaxing": "PbS, PbS at 3.0 Å", "on_the_relaxed_bare_face": "each element's outermost atom lies at a depth of 0.0 Å for Pb and 0.0 Å for S", "hse06_gap_eV": 0.3, "r2scan_rvv10_gap_without_spin_orbit_coupling_eV": 0.59, "spin_orbit_coupling_included": true, "bare_ionisation_energy_eV": 4.41, "bare_electron_affinity_eV": 4.1}, "film": {"formula": "HoAuSn", "space_group": "F-43m", "lattice_lengths_A": [6.638, 6.638, 6.638], "face": "(100)", "cells_in_the_ending": 2, "outer_planes_before_relaxing": "Au, Ho₂Sn₂ at 1.7 Å", "on_the_relaxed_bare_face": "each element's outermost atom lies at a depth of 0.0 Å for Au, 1.0 Å for Sn and 1.1 Å for Ho", "note": "The lattice lengths are the unstrained crystal's, and the bare levels the strained film's.", "hse06_gap_eV": 0.04, "r2scan_rvv10_gap_without_spin_orbit_coupling_eV": 0.12, "spin_orbit_coupling_included": true, "bare_ionisation_energy_eV": 3.86, "bare_electron_affinity_eV": 3.82}, "fit": "4 cells of HoAuSn(100) on 5 of PbS(100), with [01-1] along [01-3], in 88.3 Å² and 164 atoms; the film is strained by +0.1% and +0.1% in the plane and +0.0% along its normal", "values": {"valence_offset_eV": null, "conduction_offset_eV": null, "work_of_separation_J_per_m2": 0.79, "shortest_distance_across_A": 2.6, "interface_dipole_eV": null, "alignment": null}, "standard_errors": {"valence_offset_eV": null, "conduction_offset_eV": null, "interface_dipole_eV": null}, "definitions": {"valence_offset_eV": "The film's valence edge less the substrate's.", "conduction_offset_eV": "The film's conduction edge less the substrate's.", "work_of_separation_J_per_m2": "The energy to part the interface into two relaxed slabs, with the film still strained.", "shortest_distance_across_A": "The shortest distance between an atom of the substrate and one of the film.", "interface_dipole_eV": "How far joining raises the film's levels against the substrate's, from where a common vacuum level puts them.", "standard_errors": "Rough allowances for tied endings, a field in a slab, charge in r²SCAN's bands or a semimetal's gap on the k-mesh. They aren't statistical, and leave out the method's own error."}, "search": ["the learned potential PET-MAD, with D3's dispersion, relaxed 32 placings, and has a work of separation of 0.83 J/m² for this one", "PbS ends, before relaxing and in one cell of its face, in PbS, PbS at 3.0 Å", "HoAuSn(100) is made neutral by a partly filled outer plane, and ends, before relaxing and in 2 cells of its face, in Au, Ho₂Sn₂ at 1.7 Å", "the potential has no spin, and was given Y in place of Ho"], "other_endings": [], "bonding": "shortest distance across 2.60 Å (Au–S, the film's atom first); contacts within 1.17 times their covalent radii and 0.7 Å of both atoms' shortest: Au–S 2.3 per nm² at 2.60–2.65 Å, Ho–S 2.3 per nm² at 2.76–2.77 Å, Au–Pb 2.3 per nm² at 2.85–2.89 Å, Sn–Pb 2.3 per nm² at 3.16–3.21 Å", "structure": {"cell_A": [[4.203, 8.407, 0.0], [-8.407, 4.203, 0.0], [0.0, 0.0, 60.48]], "symbols": "Pb S Pb S Pb S Pb S Pb S Pb S Pb S Pb S Pb S Pb S Pb S Pb S Pb S Pb S Pb S Pb S Pb S Pb S Pb S Pb S Pb S Pb S Pb S Pb S Pb S Pb S Pb S Pb S Pb S Pb S Pb S Pb S Pb S Pb S Pb S Pb S Pb S Pb S Pb S Pb S Au Ho Sn Ho Sn Au Au Ho Sn Ho Sn Au Au Ho Sn Ho Sn Au Au Ho Sn Ho Sn Au Au Ho Sn Ho Sn Au Au Ho Sn Ho Sn Au Au Ho Sn Ho Sn Au Au Ho Sn Ho Sn Au Au Ho Sn Ho Sn Au Au Ho Sn Ho Sn Au Au Ho Sn Ho Sn Au Au Ho Sn Ho Sn Au Au Ho Sn Ho Sn Au Au Ho Sn Ho Sn Au", "substrate_atoms": 80, "positions_from_the_learned_potential_A": [[-2.1, 6.31, 7.46], [-4.2, 4.21, 7.5], [-4.2, 4.2, 10.28], [-2.1, 6.3, 10.24], [-2.1, 6.3, 13.39], [-4.2, 4.2, 13.39], [-4.2, 4.2, 16.36], [-2.1, 6.3, 16.36], [-2.1, 6.3, 19.33], [-4.2, 4.2, 19.33], [-4.2, 4.2, 22.3], [-2.1, 6.3, 22.3], [-2.04, 6.38, 25.3], [-4.17, 4.22, 25.22], [-4.32, 4.18, 28.02], [-2.05, 6.62, 28.17], [-2.1, 10.51, 7.46], [-4.2, 8.41, 7.5], [-4.2, 8.4, 10.28], [-2.1, 10.51, 10.24], [-2.1, 10.51, 13.39], [-4.2, 8.41, 13.39], [-4.2, 8.41, 16.36], [-2.1, 10.51, 16.36], [-2.1, 10.51, 19.33], [-4.2, 8.41, 19.33], [-4.2, 8.41, 22.3], [-2.1, 10.51, 22.3], [-2.11, 10.49, 25.28], [-4.24, 8.4, 25.26], [-4.29, 8.09, 28.08], [-1.97, 10.53, 28.07], [-6.3, 6.31, 7.46], [-8.4, 4.21, 7.5], [-4.2, 12.61, 10.28], [-6.3, 6.3, 10.24], [-6.3, 6.3, 13.39], [0.0, 0.0, 13.39], [0.0, 0.0, 16.36], [-6.3, 6.3, 16.36], [-6.3, 6.3, 19.33], [0.0, 0.0, 19.33], [0.0, 0.0, 22.3], [-6.3, 6.3, 22.3], [-6.39, 6.22, 25.33], [4.16, 8.39, 25.23], [-4.14, 12.19, 28.69], [-6.2, 6.04, 28.22], [2.11, 6.31, 7.46], [0.01, 4.21, 7.5], [0.0, 4.2, 10.28], [2.11, 6.3, 10.24], [2.1, 6.3, 13.39], [0.0, 4.2, 13.39], [0.0, 4.2, 16.36], [2.1, 6.3, 16.36], [2.1, 6.3, 19.33], [0.0, 4.2, 19.33], [0.0, 4.2, 22.3], [2.1, 6.3, 22.3], [2.07, 6.35, 25.21], [-0.01, 4.22, 25.43], [-0.25, 4.41, 28.36], [1.69, 6.37, 28.94], [-2.1, 2.1, 7.46], [0.01, 8.41, 7.5], [0.0, 8.4, 10.28], [-2.1, 2.1, 10.24], [-2.1, 2.1, 13.39], [0.0, 8.41, 13.39], [0.0, 8.41, 16.36], [-2.1, 2.1, 16.36], [-2.1, 2.1, 19.33], [0.0, 8.41, 19.33], [0.0, 8.41, 22.3], [-2.1, 2.1, 22.3], [-2.06, 2.04, 25.2], [0.06, 8.43, 25.22], [0.03, 8.68, 28.66], [-1.5, 1.89, 28.93], [0.17, 4.22, 53.02], [1.32, 6.51, 51.75], [-2.0, 5.3, 51.85], [-0.97, 1.93, 51.75], [-6.06, 7.33, 51.85], [-7.18, 5.26, 50.1], [-2.98, 3.16, 50.1], [-6.13, 7.37, 48.43], [-0.88, 2.1, 48.42], [-1.93, 5.26, 48.43], [1.23, 6.32, 48.42], [0.17, 4.21, 46.75], [2.27, 8.41, 46.75], [1.22, 6.31, 45.09], [-1.93, 5.26, 45.09], [-0.88, 2.11, 45.09], [0.17, 9.47, 45.09], [-7.18, 5.26, 43.43], [-2.98, 3.16, 43.43], [-6.13, 7.36, 41.77], [-0.88, 2.11, 41.77], [-1.93, 5.26, 41.77], [-5.08, 4.21, 41.77], [0.17, 4.21, 40.11], [2.27, 8.41, 40.11], [1.22, 6.31, 38.45], [-1.93, 5.26, 38.45], [-0.88, 2.11, 38.45], [0.17, 9.47, 38.45], [-7.18, 5.26, 36.79], [-2.98, 3.16, 36.79], [-6.14, 7.37, 35.13], [-0.87, 2.11, 35.08], [-1.91, 5.25, 35.13], [-5.09, 4.21, 35.12], [0.17, 4.21, 33.42], [2.27, 8.44, 33.38], [-5.31, 4.36, 31.78], [-1.9, 5.28, 31.78], [-0.7, 2.02, 31.58], [0.14, 9.49, 31.78], [-3.09, 3.27, 30.43], [-1.93, 10.52, 53.02], [-4.99, 4.41, 51.75], [-4.11, 11.61, 51.85], [-3.07, 8.23, 51.75], [0.25, 9.43, 51.85], [-0.88, 7.37, 50.1], [-5.08, 9.47, 50.1], [0.17, 9.47, 48.43], [-2.98, 8.4, 48.42], [-4.03, 11.57, 48.43], [-5.08, 4.22, 48.42], [-1.93, 10.52, 46.75], [-4.03, 6.31, 46.75], [-5.08, 4.21, 45.09], [-4.03, 11.57, 45.09], [-2.98, 8.41, 45.09], [-6.13, 7.36, 45.09], [-0.88, 7.36, 43.43], [-5.08, 9.47, 43.43], [0.17, 9.47, 41.77], [-2.98, 8.41, 41.77], [-4.03, 11.57, 41.77], [1.22, 6.31, 41.77], [-1.93, 10.52, 40.11], [-4.03, 6.31, 40.11], [-5.08, 4.21, 38.45], [-4.03, 11.57, 38.45], [-2.98, 8.41, 38.45], [-6.13, 7.36, 38.45], [-0.88, 7.36, 36.79], [-5.08, 9.47, 36.79], [0.19, 9.46, 35.11], [-2.97, 8.41, 35.12], [-4.06, 11.58, 35.11], [1.21, 6.32, 35.08], [-1.93, 10.51, 33.46], [-4.03, 6.32, 33.47], [1.04, 6.41, 31.63], [-4.0, 11.58, 31.81], [-2.74, 8.28, 31.77], [-6.15, 7.35, 31.8], [-4.97, 9.39, 30.48]], "relaxed_positions_A": [[-2.1, 6.31, 7.46], [-4.2, 4.21, 7.5], [-4.2, 4.2, 10.28], [-2.1, 6.3, 10.24], [-2.1, 6.3, 13.39], [-4.2, 4.2, 13.39], [-4.2, 4.2, 16.36], [-2.1, 6.3, 16.36], [-2.1, 6.3, 19.33], [-4.2, 4.2, 19.33], [-4.2, 4.2, 22.3], [-2.1, 6.3, 22.3], [-2.05, 6.37, 25.3], [-4.17, 4.21, 25.25], [-4.31, 4.17, 28.01], [-2.09, 6.62, 28.15], [-2.1, 10.51, 7.46], [-4.2, 8.41, 7.5], [-4.2, 8.4, 10.28], [-2.1, 10.51, 10.24], [-2.1, 10.51, 13.39], [-4.2, 8.41, 13.39], [-4.2, 8.41, 16.36], [-2.1, 10.51, 16.36], [-2.1, 10.51, 19.33], [-4.2, 8.41, 19.33], [-4.2, 8.41, 22.3], [-2.1, 10.51, 22.3], [-2.12, 10.48, 25.29], [-4.25, 8.4, 25.26], [-4.3, 8.13, 28.08], [-1.98, 10.54, 28.07], [-6.3, 6.31, 7.46], [-8.4, 4.21, 7.5], [-4.2, 12.61, 10.28], [-6.3, 6.3, 10.24], [-6.3, 6.3, 13.39], [0.0, 0.0, 13.39], [0.0, 0.0, 16.36], [-6.3, 6.3, 16.36], [-6.3, 6.3, 19.33], [0.0, 0.0, 19.33], [0.0, 0.0, 22.3], [-6.3, 6.3, 22.3], [-6.41, 6.26, 25.32], [4.16, 8.38, 25.25], [-4.19, 12.17, 28.67], [-6.17, 6.06, 28.14], [2.11, 6.31, 7.46], [0.01, 4.21, 7.5], [0.0, 4.2, 10.28], [2.11, 6.3, 10.24], [2.1, 6.3, 13.39], [0.0, 4.2, 13.39], [0.0, 4.2, 16.36], [2.1, 6.3, 16.36], [2.1, 6.3, 19.33], [0.0, 4.2, 19.33], [0.0, 4.2, 22.3], [2.1, 6.3, 22.3], [2.06, 6.35, 25.22], [-0.02, 4.23, 25.44], [-0.29, 4.42, 28.44], [1.69, 6.35, 28.91], [-2.1, 2.1, 7.46], [0.01, 8.41, 7.5], [0.0, 8.4, 10.28], [-2.1, 2.1, 10.24], [-2.1, 2.1, 13.39], [0.0, 8.41, 13.39], [0.0, 8.41, 16.36], [-2.1, 2.1, 16.36], [-2.1, 2.1, 19.33], [0.0, 8.41, 19.33], [0.0, 8.41, 22.3], [-2.1, 2.1, 22.3], [-2.06, 2.04, 25.22], [0.05, 8.43, 25.23], [0.05, 8.69, 28.62], [-1.48, 1.88, 28.92], [0.18, 4.22, 52.93], [1.33, 6.51, 51.66], [-2.0, 5.3, 51.76], [-0.96, 1.93, 51.66], [-6.05, 7.33, 51.76], [-7.17, 5.27, 50.01], [-2.97, 3.16, 50.01], [-6.12, 7.37, 48.34], [-0.87, 2.1, 48.33], [-1.92, 5.26, 48.34], [1.24, 6.33, 48.33], [0.18, 4.21, 46.66], [2.28, 8.42, 46.66], [1.23, 6.31, 45.0], [-1.92, 5.26, 45.0], [-0.87, 2.11, 45.0], [0.18, 9.47, 45.0], [-7.17, 5.26, 43.34], [-2.97, 3.16, 43.34], [-6.12, 7.36, 41.68], [-0.87, 2.11, 41.68], [-1.92, 5.26, 41.68], [-5.07, 4.21, 41.68], [0.18, 4.21, 40.02], [2.28, 8.42, 40.02], [1.23, 6.31, 38.36], [-1.92, 5.26, 38.36], [-0.87, 2.11, 38.36], [0.18, 9.47, 38.36], [-7.17, 5.26, 36.7], [-2.97, 3.16, 36.7], [-6.14, 7.38, 35.05], [-0.86, 2.11, 35.01], [-1.9, 5.24, 35.05], [-5.07, 4.21, 35.07], [0.18, 4.21, 33.36], [2.27, 8.43, 33.35], [-5.26, 4.34, 31.81], [-1.88, 5.32, 31.7], [-0.71, 2.02, 31.57], [0.11, 9.45, 31.74], [-3.09, 3.23, 30.46], [-1.92, 10.52, 52.93], [-4.98, 4.41, 51.66], [-4.1, 11.61, 51.76], [-3.06, 8.23, 51.66], [0.26, 9.43, 51.76], [-0.87, 7.37, 50.01], [-5.07, 9.47, 50.01], [0.18, 9.47, 48.34], [-2.98, 8.41, 48.33], [-4.02, 11.57, 48.34], [-5.07, 4.22, 48.33], [-1.92, 10.52, 46.66], [-4.02, 6.31, 46.66], [-5.07, 4.21, 45.0], [-4.02, 11.57, 45.0], [-2.97, 8.42, 45.0], [-6.12, 7.36, 45.0], [-0.87, 7.36, 43.34], [-5.07, 9.47, 43.34], [0.18, 9.47, 41.68], [-2.97, 8.42, 41.68], [-4.02, 11.57, 41.68], [1.23, 6.31, 41.68], [-1.92, 10.52, 40.02], [-4.02, 6.31, 40.02], [-5.07, 4.21, 38.36], [-4.02, 11.57, 38.36], [-2.97, 8.42, 38.36], [-6.12, 7.36, 38.36], [-0.87, 7.36, 36.7], [-5.07, 9.47, 36.7], [0.2, 9.46, 35.06], [-2.97, 8.41, 35.07], [-4.05, 11.58, 35.05], [1.23, 6.32, 35.01], [-1.92, 10.51, 33.45], [-4.02, 6.31, 33.46], [1.05, 6.41, 31.6], [-3.96, 11.62, 31.77], [-2.78, 8.27, 31.8], [-6.15, 7.28, 31.7], [-4.97, 9.42, 30.54]], "largest_force_eV_per_A": 0.031}, "notes_on_the_results": {"warnings": ["Spin–orbit coupling may close or invert PbS's gap, so its edges may be out by a few tenths of an eV.", "HoAuSn's bare levels, and so the dipole, are those of its partly filled plane, and may be far from a real surface's. So may the line-up, where the crystals hardly bond.", "Spin–orbit coupling may close or invert HoAuSn's gap, so its edges may be out by a few tenths of an eV.", "The comparison with measurements had no search of the whole zone, and took every spin–orbit shift from r²SCAN, so it doesn't test how the edges of PbS and HoAuSn are found here."], "why_null": "Values of valence_offset_eV, conduction_offset_eV, interface_dipole_eV and alignment that aren't known to be sound are left out."}, "run_times": ["structure search with the learned potential PET-MAD and D3 (164 atoms): 326 s on 16 vCPUs (AMD EPYC).", "r²SCAN+rVV10 potentials and edges of a bulk crystal in our DFT code, 2 runs (2 to 3 atoms): 5 s each on 16 vCPUs (AMD EPYC).", "HSE06 band edges of a bulk crystal in our DFT code (2 atoms): 8 s on 16 vCPUs (AMD EPYC).", "HSE06 band edges of a bulk crystal in our DFT code (3 atoms): 20 s on 16 vCPUs (AMD EPYC).", "r²SCAN+rVV10 relaxation of a slab in our DFT code, 3 runs (80 to 164 atoms): 26 to 841 s each on 16 vCPUs (AMD EPYC, Intel Xeon).", "r²SCAN+rVV10 single point of a slab in our DFT code, 3 runs (80 to 164 atoms): 14 to 229 s each on 16 vCPUs (AMD EPYC, Intel Xeon).", "HSE06 band edges of PbS, at listed points and over the zone, in our DFT code (2 atoms): 9 s on 16 vCPUs (AMD EPYC).", "HSE06 band edges of PbS over the zone, without and with spin–orbit coupling, each started from r²SCAN, in our DFT code (2 atoms): 54 s on 16 vCPUs (Intel Xeon).", "HSE06 band edges of HoAuSn, at listed points and over the zone, in our DFT code (3 atoms): 12 s on 16 vCPUs (AMD EPYC).", "HSE06 band edges of HoAuSn over the zone, without and with spin–orbit coupling, each started from r²SCAN, in our DFT code (3 atoms): 56 s on 16 vCPUs (Intel Xeon)."]}